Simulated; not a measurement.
{"series": "Ordered monolayers: R = 11-aminoundecyl; R–SH → RS* + H*", "what_changes": "the face", "about": "These values are gathered from the members' own records, and the series may have further members that aren't given here. A pair of members is compared in the methods that have both. The methods disagree on it if two put it in opposite orders, each by more than any stated margin, and it's otherwise too close to tell if one is within that margin. Signs are counted likewise. A percentage is null where the mean size is within the margin. Agreement between methods doesn't show that they're right.", "quantities": [{"quantity": "the energy of the equation, per molecule, in eV", "methods_and_checks": ["Plane-wave PAW DFT in VASP 6.6.1, at 0 K with no vibrations. rev-vdW-DF2 relaxed the structures, and r²SCAN+rVV10, optB88-vdW and BEEF-vdW are single points on those. Each member's value is that of its density nearest to close packing, of up to three, leaving out any so crowded that a sparser layer is over 0.1 eV lower per molecule and lower even per area, and if possible any with an unbound molecule. Its note gives that density, which also moves its values. These calculations missed our marks against measured monolayers, as their changes of work function are off by 69 to 87%, mostly too negative, and their energies are unchecked. A second, harder search of 55 random layers found a packing over 0.1 eV lower for 3 of them, by up to 0.3 eV (16%). It moved their changes of work function, which depend strongly on the packing, by about 0.14 eV (12%) on average, and by up to 1.6 eV."], "members": [{"member": "bare AlN(10-10)", "note": "At 4.32 molecules per nm².", "rev-vdW-DF2": -3.93, "r²SCAN+rVV10": -4.09, "optB88-vdW": -4.37, "BEEF-vdW": -3.52}, {"member": "bare Cu₂O(111)", "note": "At 4.84 molecules per nm². The molecules have pulled 2 Cu a cell out of the face, so they may go on to etch it.", "rev-vdW-DF2": -2.62, "r²SCAN+rVV10": -2.77, "optB88-vdW": -3.06, "BEEF-vdW": -2.17}, {"member": "bare GaN(10-10)", "note": "At 4.06 molecules per nm².", "rev-vdW-DF2": -3.68, "r²SCAN+rVV10": -3.91, "optB88-vdW": -4.16, "BEEF-vdW": -3.2}, {"member": "bare anatase TiO₂(101)", "note": "At 5.17 molecules per nm². Protons moved as it relaxed. In each cell the molecules have given 1 to the face, where by the equation they give 2. The values are of the relaxed structure.", "rev-vdW-DF2": -1.72, "r²SCAN+rVV10": -1.85, "optB88-vdW": -2.2, "BEEF-vdW": -1.02}, {"member": "bare monoclinic HfO₂(-111)", "note": "At 4.58 molecules per nm². Protons moved as it relaxed. In each cell the molecules have given 1 to the face, where by the equation they give 2. The values are of the relaxed structure.", "rev-vdW-DF2": -2.13, "r²SCAN+rVV10": -2.32, "optB88-vdW": -2.58, "BEEF-vdW": -1.34}, {"member": "bare monoclinic HfO₂(001)", "note": "At 3.79 molecules per nm².", "rev-vdW-DF2": -2.42, "r²SCAN+rVV10": -2.69, "optB88-vdW": -2.87, "BEEF-vdW": -1.66}, {"member": "bare monoclinic WO₃(001)", "note": "At 3.69 molecules per nm². Protons moved as it relaxed. In each cell the molecules have given none to the face, where by the equation they give 2. The values are of the relaxed structure.", "rev-vdW-DF2": -1.86, "r²SCAN+rVV10": -1.92, "optB88-vdW": -2.34, "BEEF-vdW": -1.33}, {"member": "bare monoclinic ZrO₂(-111)", "note": "At 4.51 molecules per nm². Protons moved as it relaxed. In each cell the molecules have given 1 to the face, where by the equation they give 2. The values are of the relaxed structure.", "rev-vdW-DF2": -2.06, "r²SCAN+rVV10": -2.22, "optB88-vdW": -2.52, "BEEF-vdW": -1.3}, {"member": "bare rutile SnO₂(110)", "note": "At 4.66 molecules per nm². The layer closes the slab's gap, so electrons pass between the molecules and the slab. These functionals' gaps are too small, so the change of work function may be far off: for a thiol on SnO₂ that transfer made about 1 eV (40%) of it.", "rev-vdW-DF2": -2.16, "r²SCAN+rVV10": -2.29, "optB88-vdW": -2.59, "BEEF-vdW": -1.65}, {"member": "bare rutile TiO₂(110)", "note": "At 3.49 molecules per nm². Protons moved as it relaxed. In each cell the molecules have given 1 to the face, where by the equation they give 2. The values are of the relaxed structure.", "rev-vdW-DF2": -1.76, "r²SCAN+rVV10": -1.91, "optB88-vdW": -2.25, "BEEF-vdW": -1.03}, {"member": "bare wurtzite ZnO(10-10)", "note": "At 4.47 molecules per nm².", "rev-vdW-DF2": -2.72, "r²SCAN+rVV10": -2.9, "optB88-vdW": -3.17, "BEEF-vdW": -2.26}, {"member": "bare α-Al₂O₃(0001)", "note": "At 5.11 molecules per nm².", "rev-vdW-DF2": -2.33, "r²SCAN+rVV10": -2.42, "optB88-vdW": -2.81, "BEEF-vdW": -1.81}], "agreement": {"margin": 0.1, "all methods": {"on_each_member's_sign": {"agree": 12, "disagree": 0}, "on_each_pair's_order": {"agree": 53, "disagree": 1, "too_close_to_tell": 12}}, "r²SCAN+rVV10 against rev-vdW-DF2": {"on_each_member's_sign": {"agree": 12, "disagree": 0}, "on_each_pair's_order": {"agree": 56, "disagree": 0, "too_close_to_tell": 10}, "mean_difference": -0.158, "mean_absolute_difference_as_percent_of_the_mean_size": 6.5, "mean_absolute_difference_in_changes_between_members_as_percent_of_their_mean_size": 8.3}, "optB88-vdW against rev-vdW-DF2": {"on_each_member's_sign": {"agree": 12, "disagree": 0}, "on_each_pair's_order": {"agree": 59, "disagree": 0, "too_close_to_tell": 7}, "mean_difference": -0.461, "mean_absolute_difference_as_percent_of_the_mean_size": 18.8, "mean_absolute_difference_in_changes_between_members_as_percent_of_their_mean_size": 3.0}, "BEEF-vdW against rev-vdW-DF2": {"on_each_member's_sign": {"agree": 12, "disagree": 0}, "on_each_pair's_order": {"agree": 56, "disagree": 0, "too_close_to_tell": 10}, "mean_difference": 0.592, "mean_absolute_difference_as_percent_of_the_mean_size": 24.2, "mean_absolute_difference_in_changes_between_members_as_percent_of_their_mean_size": 21.2}}}, {"quantity": "the change of work function, in eV", "methods_and_checks": ["Plane-wave PAW DFT in VASP 6.6.1, at 0 K with no vibrations. rev-vdW-DF2 relaxed the structures, and r²SCAN+rVV10, optB88-vdW and BEEF-vdW are single points on those. Each member's value is that of its density nearest to close packing, of up to three, leaving out any so crowded that a sparser layer is over 0.1 eV lower per molecule and lower even per area, and if possible any with an unbound molecule. Its note gives that density, which also moves its values. These calculations missed our marks against measured monolayers, as their changes of work function are off by 69 to 87%, mostly too negative, and their energies are unchecked. A second, harder search of 55 random layers found a packing over 0.1 eV lower for 3 of them, by up to 0.3 eV (16%). It moved their changes of work function, which depend strongly on the packing, by about 0.14 eV (12%) on average, and by up to 1.6 eV."], "members": [{"member": "bare AlN(10-10)", "note": "At 4.32 molecules per nm².", "rev-vdW-DF2": -0.59, "r²SCAN+rVV10": -0.55, "optB88-vdW": -0.57, "BEEF-vdW": -0.45}, {"member": "bare Cu₂O(111)", "note": "At 4.84 molecules per nm². The molecules have pulled 2 Cu a cell out of the face, so they may go on to etch it.", "rev-vdW-DF2": -1.52, "r²SCAN+rVV10": -1.55, "optB88-vdW": -1.51, "BEEF-vdW": -1.42}, {"member": "bare GaN(10-10)", "note": "At 4.06 molecules per nm².", "rev-vdW-DF2": -1.03, "r²SCAN+rVV10": -0.98, "optB88-vdW": -1.01, "BEEF-vdW": -0.89}, {"member": "bare anatase TiO₂(101)", "note": "At 5.17 molecules per nm². Protons moved as it relaxed. In each cell the molecules have given 1 to the face, where by the equation they give 2. The values are of the relaxed structure.", "rev-vdW-DF2": -1.21, "r²SCAN+rVV10": -1.19, "optB88-vdW": -1.2, "BEEF-vdW": -1.15}, {"member": "bare monoclinic HfO₂(-111)", "note": "At 4.58 molecules per nm². Protons moved as it relaxed. In each cell the molecules have given 1 to the face, where by the equation they give 2. The values are of the relaxed structure.", "rev-vdW-DF2": -0.46, "r²SCAN+rVV10": -0.43, "optB88-vdW": -0.44, "BEEF-vdW": -0.38}, {"member": "bare monoclinic HfO₂(001)", "note": "At 3.79 molecules per nm².", "rev-vdW-DF2": -1.47, "r²SCAN+rVV10": -1.46, "optB88-vdW": -1.46, "BEEF-vdW": -1.41}, {"member": "bare monoclinic WO₃(001)", "note": "At 3.69 molecules per nm². Protons moved as it relaxed. In each cell the molecules have given none to the face, where by the equation they give 2. The values are of the relaxed structure.", "rev-vdW-DF2": -2.48, "r²SCAN+rVV10": -2.51, "optB88-vdW": -2.47, "BEEF-vdW": -2.44}, {"member": "bare monoclinic ZrO₂(-111)", "note": "At 4.51 molecules per nm². Protons moved as it relaxed. In each cell the molecules have given 1 to the face, where by the equation they give 2. The values are of the relaxed structure.", "rev-vdW-DF2": -0.31, "r²SCAN+rVV10": -0.27, "optB88-vdW": -0.29, "BEEF-vdW": -0.25}, {"member": "bare rutile SnO₂(110)", "note": "At 4.66 molecules per nm². The layer closes the slab's gap, so electrons pass between the molecules and the slab. These functionals' gaps are too small, so the change of work function may be far off: for a thiol on SnO₂ that transfer made about 1 eV (40%) of it.", "rev-vdW-DF2": -2.78, "r²SCAN+rVV10": -2.47, "optB88-vdW": -2.78, "BEEF-vdW": -2.61}, {"member": "bare rutile TiO₂(110)", "note": "At 3.49 molecules per nm². Protons moved as it relaxed. In each cell the molecules have given 1 to the face, where by the equation they give 2. The values are of the relaxed structure.", "rev-vdW-DF2": -1.33, "r²SCAN+rVV10": -1.33, "optB88-vdW": -1.33, "BEEF-vdW": -1.27}, {"member": "bare wurtzite ZnO(10-10)", "note": "At 4.47 molecules per nm².", "rev-vdW-DF2": -1.73, "r²SCAN+rVV10": -1.66, "optB88-vdW": -1.71, "BEEF-vdW": -1.56}, {"member": "bare α-Al₂O₃(0001)", "note": "At 5.11 molecules per nm².", "rev-vdW-DF2": 0.14, "r²SCAN+rVV10": 0.26, "optB88-vdW": 0.16, "BEEF-vdW": 0.29}], "agreement": {"margin": 0.3, "all methods": {"on_each_member's_sign": {"agree": 10, "disagree": 0, "too_close_to_tell": 2}, "on_each_pair's_order": {"agree": 51, "disagree": 0, "too_close_to_tell": 15}}, "r²SCAN+rVV10 against rev-vdW-DF2": {"on_each_member's_sign": {"agree": 10, "disagree": 0, "too_close_to_tell": 2}, "on_each_pair's_order": {"agree": 53, "disagree": 0, "too_close_to_tell": 13}, "mean_difference": 0.0525, "mean_absolute_difference_as_percent_of_the_mean_size": 5.0, "mean_absolute_difference_in_changes_between_members_as_percent_of_their_mean_size": 8.8}, "optB88-vdW against rev-vdW-DF2": {"on_each_member's_sign": {"agree": 10, "disagree": 0, "too_close_to_tell": 2}, "on_each_pair's_order": {"agree": 53, "disagree": 0, "too_close_to_tell": 13}, "mean_difference": 0.0133, "mean_absolute_difference_as_percent_of_the_mean_size": 1.1, "mean_absolute_difference_in_changes_between_members_as_percent_of_their_mean_size": 0.8}, "BEEF-vdW against rev-vdW-DF2": {"on_each_member's_sign": {"agree": 10, "disagree": 0, "too_close_to_tell": 2}, "on_each_pair's_order": {"agree": 51, "disagree": 0, "too_close_to_tell": 15}, "mean_difference": 0.102, "mean_absolute_difference_as_percent_of_the_mean_size": 8.2, "mean_absolute_difference_in_changes_between_members_as_percent_of_their_mean_size": 5.6}}}]}